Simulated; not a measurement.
{"material": "amorphous Si₅₂Al₄₈ oxynitride with 15% N", "family": "silicate, aluminate and oxynitride glasses", "design": {"Al": 48, "Mg": 0, "Sr": 0, "La": 0, "Y": 0, "Sc": 0, "Ta": 0, "Ti": 0, "nitrogen": 15}, "nominal_atomic_percent": {"Si": 19.72, "Al": 18.2, "O": 52.77, "N": 9.31}, "method": "One small cell of this glass, which a learned potential quenched from the melt. r²SCAN in the DFT code relaxed the atoms without spin, in a cell whose volume the potential had set, and HSE06 was run on the result. A gap lies between a cell's highest filled and lowest empty levels at Γ, so tail and defect states count. The formation energy is from the elements' crystals and O₂ and N₂ molecules, with no correction. The quench is many orders of magnitude faster than any real melt's, and the glass has no hydrogen or pores, so a deposited film may be denser or lighter. This composition may crystallise, unmix or lose nitrogen when it is really melted.", "check_against_measurements": "None of these values has been checked against measurements.", "atoms_in_the_cell": {"Al": 14, "N": 8, "O": 41, "Si": 16}, "shows_crystalline_order": false, "formation_energy_ev_per_atom": -2.638, "r2scan_gap_ev": 3.232, "hse06_gap_ev": 4.225, "relaxation": {"converged": true, "steps": 8, "energy_change_ev": -0.146, "largest_force_left_ev_per_angstrom": 0.025}, "structure_from_the_learned_potential": {"cubic_cell_side_angstrom": 10.01, "positions_angstrom": {"Al": [[9.324, 2.627, 3.032], [0.818, 0.685, 1.117], [7.719, 1.116, 0.648], [0.715, 3.646, 7.851], [5.402, 4.508, 6.625], [6.983, 8.857, 6.403], [6.021, 5.932, 2.766], [7.732, 3.089, 8.193], [3.624, 5.586, 5.142], [5.321, 2.14, 8.981], [2.989, 6.026, 8.406], [4.674, 7.145, 0.109], [7.106, 1.072, 3.765], [3.977, 7.67, 2.893]], "N": [[8.868, 1.903, 7.367], [7.773, 5.603, 3.351], [8.17, 8.085, 0.928], [0.149, 7.079, 2.938], [3.219, 7.724, 8.929], [5.559, 7.55, 1.873], [0.34, 4.205, 3.381], [1.922, 5.902, 4.724]], "O": [[2.892, 2.73, 3.609], [4.059, 5.384, 9.714], [4.448, 3.954, 5.19], [0.41, 0.707, 5.489], [8.554, 2.266, 4.559], [8.014, 1.82, 2.229], [0.411, 9.663, 7.816], [4.58, 0.887, 8.105], [4.308, 2.815, 0.167], [6.416, 9.983, 0.711], [3.127, 7.491, 1.371], [9.41, 0.902, 9.961], [1.263, 5.243, 8.711], [9.343, 5.56, 5.525], [2.632, 8.326, 3.772], [0.032, 9.638, 2.221], [2.188, 9.916, 0.456], [5.236, 4.649, 1.895], [2.569, 4.263, 1.53], [7.648, 0.295, 5.517], [7.651, 8.864, 8.054], [8.879, 6.682, 8.803], [3.941, 1.45, 5.665], [1.085, 3.763, 6.176], [7.52, 7.509, 5.47], [2.685, 9.558, 6.608], [3.955, 5.571, 6.943], [9.113, 4.153, 8.649], [4.666, 6.376, 3.968], [0.828, 2.199, 2.048], [0.711, 8.161, 5.529], [1.174, 2.171, 8.621], [6.004, 3.351, 7.747], [5.614, 1.981, 3.777], [0.734, 7.769, 0.366], [5.281, 9.169, 6.247], [7.039, 2.249, 9.562], [9.495, 5.221, 1.02], [7.007, 9.452, 3.159], [6.239, 7.033, 9.297], [6.838, 5.073, 5.935]], "Si": [[9.983, 1.095, 8.408], [4.168, 0.206, 6.715], [1.806, 3.417, 2.643], [7.691, 7.742, 9.227], [1.123, 9.488, 6.341], [8.924, 1.275, 5.808], [7.824, 6.0, 5.084], [0.674, 4.827, 5.061], [9.732, 5.505, 9.436], [6.761, 8.753, 1.737], [4.096, 4.22, 0.867], [2.299, 8.316, 0.18], [1.343, 7.439, 4.198], [9.349, 5.601, 2.637], [4.272, 2.46, 4.489], [9.747, 8.167, 1.64]]}}, "structure_relaxed_by_dft": {"cubic_cell_side_angstrom": 10.01, "positions_angstrom": {"Al": [[9.309, 2.627, 3.038], [0.837, 0.693, 1.097], [7.702, 1.076, 0.651], [0.634, 3.611, 7.85], [5.399, 4.475, 6.631], [6.963, 8.859, 6.404], [6.02, 5.902, 2.768], [7.69, 3.081, 8.214], [3.633, 5.596, 5.145], [5.278, 2.085, 9.007], [2.981, 6.029, 8.411], [4.687, 7.2, 0.09], [7.099, 1.032, 3.775], [4.014, 7.7, 2.883]], "N": [[8.881, 1.944, 7.375], [7.779, 5.593, 3.377], [8.201, 8.105, 0.901], [0.172, 7.072, 2.929], [3.22, 7.729, 8.861], [5.613, 7.512, 1.877], [0.346, 4.202, 3.406], [1.915, 5.914, 4.778]], "O": [[2.895, 2.705, 3.624], [4.046, 5.421, 9.756], [4.49, 3.973, 5.139], [0.395, 0.747, 5.484], [8.536, 2.29, 4.564], [8.021, 1.805, 2.224], [0.402, 9.681, 7.783], [4.577, 0.795, 8.156], [4.256, 2.82, 0.157], [6.394, 9.952, 0.742], [3.234, 7.687, 1.313], [9.398, 0.885, 9.956], [1.235, 5.216, 8.705], [9.348, 5.571, 5.551], [2.652, 8.303, 3.777], [0.108, 9.614, 2.205], [2.16, 9.957, 0.326], [5.245, 4.6, 1.917], [2.58, 4.288, 1.569], [7.639, 0.316, 5.536], [7.628, 8.878, 8.055], [8.873, 6.688, 8.766], [3.976, 1.53, 5.756], [1.068, 3.729, 6.185], [7.488, 7.494, 5.477], [2.677, 9.586, 6.557], [3.946, 5.522, 6.95], [9.067, 4.158, 8.673], [4.667, 6.383, 3.964], [0.829, 2.209, 2.056], [0.683, 8.202, 5.488], [1.17, 2.171, 8.646], [5.957, 3.307, 7.762], [5.591, 1.919, 3.769], [0.779, 7.74, 0.357], [5.264, 9.178, 6.196], [7.004, 2.212, 9.573], [9.471, 5.239, 1.022], [7.086, 9.415, 3.171], [6.242, 7.045, 9.273], [6.87, 5.028, 5.988]], "Si": [[9.986, 1.097, 8.413], [4.167, 0.209, 6.719], [1.819, 3.415, 2.659], [7.691, 7.748, 9.216], [1.117, 9.52, 6.309], [8.909, 1.301, 5.813], [7.826, 5.991, 5.116], [0.678, 4.826, 5.093], [9.715, 5.52, 9.428], [6.793, 8.728, 1.753], [4.101, 4.227, 0.87], [2.31, 8.355, 0.103], [1.353, 7.448, 4.195], [9.348, 5.608, 2.648], [4.284, 2.456, 4.506], [9.779, 8.158, 1.609]]}}, "run_times": ["a learned potential's quench at 7 K/ps in LAMMPS, 4 melts to a run, 4 runs (398 to 401 atoms): 3,436 to 3,701 s each on 4 vCPUs (AMD EPYC).", "a learned potential's quench of 6 small cells in LAMMPS (79 atoms): 230 s on 4 vCPUs (AMD EPYC).", "r²SCAN relaxation, 6 runs (79 to 82 atoms): 16 to 38 s each on 16 vCPUs (AMD EPYC, Intel Xeon).", "r²SCAN single point, 6 runs (79 to 82 atoms): 6 to 19 s each on 16 vCPUs (AMD EPYC, Intel Xeon).", "HSE06 single point, 6 runs (79 to 82 atoms): 13 to 27 s each on 16 vCPUs (AMD EPYC, Intel Xeon)."]}